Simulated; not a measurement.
{"material": "Pa-3 ZnSe₂(100) on F-43m GaN(100)", "family": "junctions of semiconductors and insulators", "design": {"substrate": "GaN F-43m", "film": "ZnSe2", "fit": 1}, "method": "One abrupt interface between two stoichiometric slabs in vacuum, at 0 K, with the film strained to the substrate. Indices are on the axes of each space group's standard setting. Each crystal was relaxed beforehand in r²SCAN+rVV10 in VASP. The learned potential PET-MAD ranked its faces and endings, and with D3 chose the arrangement, and but for magnetic metals and some other magnets set the film's thinning and inner displacements and each slab's far face, which DFT holds as they are. r²SCAN+rVV10 in our DFT code (PAW, 480 eV, dipole correction) relaxed up to 6 Å on each side of the interface, and the same atoms of each slab alone, for up to three pairs of endings. The values are those of the pair with the highest work of separation less the cost of its two cuts, which is the potential's less what the bare slabs gain in DFT. Band edges are those of the unstrained bulk crystals in HSE06, plus any spin–orbit shift from r²SCAN in VASP, lined up by the atoms' potentials in each slab's middle, and followed to the interface along any field there.", "check_against_measurements": {"summary": "The valence offsets were compared with published measurements on 103 pairs, whatever face was measured, and the conduction offsets on 40, many of them derived from measured gaps. They were 0.91 and 0.93 eV off (root mean square). Half of the valence offsets were within 0.38 eV, but 19 missed by over 1 eV, and the worst by 3.9 eV. Sorted afterwards, those with a face that is said to be made neutral by a partly filled plane, or with a warning of a field, did no better than predicting no change, and those with a gap of over 6 eV were about 1.2 eV off. The work and the dipole are unchecked. About a fifth of the library was added after this comparison: most of its magnets, ordered alloys and semimetals, every crystal of over 24 atoms, and those with Pr, Nd or a noble gas.", "properties": {"valence offset": {"bar": "missed, with a mean error in a change of 0.92 eV, against a bar of 0.35 and 1.76 for predicting no change", "least_change_taken_as_resolved": "0.95 eV"}, "conduction offset": {"bar": "missed, with a mean error in a change of 0.70 eV, against a bar of 0.35 and 1.42 for predicting no change", "least_change_taken_as_resolved": "0.95 eV"}}}, "known_limit": "Our DFT code often warns that a k-mesh, which is shifted off Γ, lacks the crystal's symmetry. For 107 bulk crystals with that warning, the HSE06 gaps were within 0.1 eV of VASP's. Its effect on the slabs is untested.", "warnings": ["Nothing tests how far the two crystals would react in time, or whether this interface could be grown. Other faces, endings or oxygen contents can give very different values."], "caution": "Some of these results are doubtful; see the notes after them.", "substrate": {"formula": "GaN", "space_group": "F-43m", "lattice_lengths_A": [4.497, 4.497, 4.497], "face": "(100)", "cells_in_the_ending": 2, "outer_planes_before_relaxing": "N, Ga₂ at 1.1 Å, N₂ at 2.2 Å", "on_the_relaxed_bare_face": "each element's outermost atom lies at a depth of 0.0 Å for N and 1.2 Å for Ga", "hse06_gap_eV": 3.0, "r2scan_rvv10_gap_without_spin_orbit_coupling_eV": 2.14, "spin_orbit_coupling_included": true, "bare_ionisation_energy_eV": 9.23, "bare_electron_affinity_eV": 6.22}, "film": {"formula": "ZnSe2", "space_group": "Pa-3", "lattice_lengths_A": [6.28, 6.28, 6.28], "face": "(100)", "cells_in_the_ending": 1, "outer_planes_before_relaxing": "Se₂, Zn₂ at 0.7 Å, Se₂ at 1.4 Å", "on_the_relaxed_bare_face": "each element's outermost atom lies at a depth of 0.0 Å for Se and 1.0 Å for Zn", "note": "The lattice lengths are the unstrained crystal's, and the bare levels the strained film's.", "hse06_gap_eV": 1.65, "r2scan_rvv10_gap_without_spin_orbit_coupling_eV": 1.12, "spin_orbit_coupling_included": true, "bare_ionisation_energy_eV": 5.35, "bare_electron_affinity_eV": 3.7}, "fit": "1 cell of ZnSe₂(100) on 4 of GaN(100), with [001] along [01-1], in 40.4 Å² and 120 atoms; the film is strained by +1.3% and +1.3% in the plane and −1.0% along its normal", "values": {"valence_offset_eV": 2.48, "conduction_offset_eV": 1.13, "work_of_separation_J_per_m2": 2.77, "shortest_distance_across_A": 2.05, "interface_dipole_eV": -1.39, "alignment": "staggered (type II), with the lower conduction edge in GaN and the higher valence edge in ZnSe₂"}, "standard_errors": {"valence_offset_eV": 0.2, "conduction_offset_eV": 0.2, "interface_dipole_eV": 0.2}, "definitions": {"valence_offset_eV": "The film's valence edge less the substrate's.", "conduction_offset_eV": "The film's conduction edge less the substrate's.", "work_of_separation_J_per_m2": "The energy to part the interface into two relaxed slabs, with the film still strained.", "shortest_distance_across_A": "The shortest distance between an atom of the substrate and one of the film.", "interface_dipole_eV": "How far joining raises the film's levels against the substrate's, from where a common vacuum level puts them.", "standard_errors": "Rough allowances for tied endings, a field in a slab, charge in r²SCAN's bands or a semimetal's gap on the k-mesh. They aren't statistical, and leave out the method's own error."}, "search": ["the learned potential PET-MAD, with D3's dispersion, relaxed 32 placings of 2 pairs of endings, and has a work of separation of 2.55 J/m² for this one", "GaN(100) is made neutral by a partly filled outer plane, and ends, before relaxing and in 2 cells of its face, in N, Ga₂ at 1.1 Å, N₂ at 2.2 Å", "ZnSe₂ ends, before relaxing and in one cell of its face, in Se₂, Zn₂ at 0.7 Å, Se₂ at 1.4 Å"], "other_endings": ["in the same DFT with GaN ending in Ga, N₂ at 1.1 Å, Ga₂ at 2.2 Å, which ranks 0.77 J/m² behind: valence offset +0.39 eV, conduction offset −0.96 eV, dipole +0.29 eV and work of separation 1.64 J/m², with a bare ionisation energy of 5.44 eV for GaN and Se–N nearest across (its joined cell's furthest atom, of Se, moved 1.33 Å; less sure, for a rearranged joined cell and the start of a reaction or of mixing)"], "bonding": "shortest distance across 2.05 Å (Se–N, the film's atom first); contacts within 1.17 times their covalent radii and 0.7 Å of both atoms' shortest: Se–N 4.9 per nm² at 2.05 Å, Zn–N 4.9 per nm² at 2.12 Å, Se–Ga 9.9 per nm² at 2.43–2.46 Å", "structure": {"cell_A": [[0.0, 6.359, 0.0], [-6.359, 0.0, 0.0], [0.0, 0.0, 57.6]], "symbols": "N Ga Ga N N Ga Ga N N Ga Ga N N Ga Ga N N Ga Ga N N Ga Ga N N Ga Ga N N Ga Ga N N Ga Ga N N Ga Ga N N Ga Ga N N Ga Ga N N Ga Ga N N Ga Ga N N Ga Ga N N Ga Ga N N Ga Ga N N Ga Ga N Se Se Zn Zn Se Se Se Se Zn Zn Se Se Se Se Zn Zn Se Se Se Se Zn Zn Se Se Se Se Zn Zn Se Se Se Se Zn Zn Se Se Se Se Zn Zn Se Se Se Se Zn Zn Se Se", "substrate_atoms": 72, "positions_from_the_learned_potential_A": [[-0.06, 1.59, 6.57], [-3.17, 3.44, 7.78], [-6.35, 2.92, 7.79], [-4.77, 3.18, 8.89], [-1.59, 3.18, 8.89], [-4.75, 1.59, 10.03], [-4.79, 4.77, 10.02], [-0.0, 1.59, 11.13], [-6.36, 4.77, 11.15], [-3.18, 3.18, 12.27], [-0.0, 3.18, 12.27], [-4.77, 3.18, 13.39], [-1.59, 3.18, 13.39], [-1.59, 4.77, 14.51], [-1.59, 1.59, 14.51], [-0.0, 1.59, 15.64], [-0.0, 4.77, 15.64], [-3.18, 3.18, 16.76], [0.0, 3.18, 16.76], [-4.77, 3.18, 17.89], [-1.59, 3.18, 17.89], [-4.77, 1.59, 19.01], [-4.77, 4.77, 19.01], [0.0, 1.59, 20.13], [0.0, 4.77, 20.13], [-3.18, 3.18, 21.24], [-0.0, 3.18, 21.24], [-4.77, 3.19, 22.37], [-1.59, 3.17, 22.38], [-1.59, 4.77, 23.45], [-1.59, 1.58, 23.5], [-6.31, 1.58, 24.62], [-0.05, 4.76, 24.62], [-6.31, 6.34, 25.73], [-0.05, 3.16, 25.73], [-1.57, 2.76, 26.81], [-3.24, 4.77, 6.57], [-6.35, 0.26, 7.78], [-3.17, 6.1, 7.79], [-1.59, 6.36, 8.89], [-4.77, 0.0, 8.89], [-1.57, 4.77, 10.03], [-1.61, 1.59, 10.02], [-3.18, 4.77, 11.13], [-3.18, 1.59, 11.15], [-0.0, 6.36, 12.27], [-3.18, 6.36, 12.27], [-1.59, 6.36, 13.39], [-4.77, 6.36, 13.39], [-4.77, 1.59, 14.51], [-4.77, 4.77, 14.51], [-3.18, 4.77, 15.64], [-3.18, 1.59, 15.64], [0.0, 0.0, 16.76], [-3.18, 0.0, 16.76], [-1.59, 0.0, 17.89], [-4.77, 0.0, 17.89], [-1.59, 4.77, 19.01], [-1.59, 1.59, 19.01], [-3.18, 4.77, 20.13], [-3.18, 1.59, 20.13], [-6.36, 0.0, 21.24], [-3.18, 6.36, 21.24], [-1.59, 0.01, 22.37], [-4.77, 6.34, 22.38], [-4.77, 1.59, 23.45], [-4.77, 4.76, 23.5], [-3.13, 4.78, 24.62], [-3.23, 1.6, 24.62], [-3.08, 3.18, 25.73], [-3.28, 0.0, 25.74], [-4.79, 5.94, 26.81], [-0.88, 3.39, 51.03], [-5.48, 0.22, 51.02], [-5.01, 2.63, 50.07], [-1.35, 5.8, 50.07], [-2.29, 1.95, 49.76], [-4.07, 5.13, 49.76], [-0.88, 5.03, 47.78], [-5.48, 1.85, 47.78], [-4.7, 5.7, 47.26], [-1.66, 2.52, 47.26], [-2.29, 0.07, 46.49], [-4.07, 3.25, 46.49], [-0.91, 3.24, 44.77], [-5.46, 0.06, 44.77], [-4.77, 2.56, 44.09], [-1.59, 5.74, 44.09], [-2.28, 1.87, 43.4], [-4.09, 5.05, 43.4], [-0.91, 5.05, 41.66], [-5.46, 1.87, 41.66], [-4.77, 5.74, 40.98], [-1.59, 2.56, 40.98], [-2.28, 0.06, 40.3], [-4.09, 3.24, 40.3], [-0.91, 3.24, 38.55], [-5.46, 0.06, 38.55], [-4.77, 2.56, 37.87], [-1.59, 5.74, 37.87], [-2.28, 1.87, 37.19], [-4.09, 5.05, 37.19], [-0.91, 5.05, 35.44], [-5.46, 1.87, 35.44], [-4.77, 5.74, 34.76], [-1.59, 2.56, 34.76], [-2.28, 0.06, 34.08], [-4.09, 3.24, 34.08], [-0.89, 3.25, 32.4], [-5.47, 0.08, 32.4], [-4.81, 2.6, 31.62], [-1.54, 5.78, 31.63], [-2.26, 1.91, 31.01], [-4.1, 5.09, 31.01], [-1.2, 5.17, 29.23], [-5.16, 1.99, 29.23], [-5.28, 6.03, 28.98], [-1.08, 2.85, 28.98], [-1.63, 0.87, 27.33], [-4.72, 4.05, 27.33]], "relaxed_positions_A": [[-0.06, 1.59, 6.57], [-3.17, 3.44, 7.78], [-6.35, 2.92, 7.79], [-4.77, 3.18, 8.89], [-1.59, 3.18, 8.89], [-4.75, 1.59, 10.03], [-4.79, 4.77, 10.02], [-0.0, 1.59, 11.13], [-6.36, 4.77, 11.15], [-3.18, 3.18, 12.27], [0.0, 3.18, 12.27], [-4.77, 3.18, 13.39], [-1.59, 3.18, 13.39], [-1.59, 4.77, 14.51], [-1.59, 1.59, 14.51], [0.0, 1.59, 15.64], [0.0, 4.77, 15.64], [-3.18, 3.18, 16.76], [0.0, 3.18, 16.76], [-4.77, 3.18, 17.89], [-1.59, 3.18, 17.89], [-4.77, 1.59, 19.01], [-4.77, 4.77, 19.01], [0.0, 1.59, 20.13], [0.0, 4.77, 20.13], [-3.18, 3.18, 21.25], [-0.0, 3.18, 21.25], [-4.77, 3.19, 22.37], [-1.59, 3.16, 22.38], [-1.59, 4.77, 23.47], [-1.59, 1.58, 23.52], [-6.31, 1.58, 24.62], [-0.05, 4.76, 24.62], [-6.29, 6.35, 25.75], [-0.07, 3.17, 25.75], [-1.58, 2.77, 26.83], [-3.24, 4.77, 6.57], [-6.35, 0.26, 7.78], [-3.17, 6.1, 7.79], [-1.59, 6.36, 8.89], [-4.77, 0.0, 8.89], [-1.57, 4.77, 10.03], [-1.61, 1.59, 10.02], [-3.18, 4.77, 11.13], [-3.18, 1.59, 11.15], [0.0, 6.36, 12.27], [-3.18, 6.36, 12.27], [-1.59, 6.36, 13.39], [-4.77, 6.36, 13.39], [-4.77, 1.59, 14.51], [-4.77, 4.77, 14.51], [-3.18, 4.77, 15.64], [-3.18, 1.59, 15.64], [0.0, 0.0, 16.76], [-3.18, 0.0, 16.76], [-1.59, 0.0, 17.89], [-4.77, 0.0, 17.89], [-1.59, 4.77, 19.01], [-1.59, 1.59, 19.01], [-3.18, 4.77, 20.13], [-3.18, 1.59, 20.13], [-6.36, -0.0, 21.25], [-3.18, 6.36, 21.25], [-1.59, 0.01, 22.37], [-4.77, 6.34, 22.38], [-4.77, 1.59, 23.47], [-4.77, 4.76, 23.52], [-3.14, 4.76, 24.62], [-3.22, 1.58, 24.62], [-3.08, 3.17, 25.75], [-3.28, -0.01, 25.75], [-4.78, 5.95, 26.83], [-0.88, 3.48, 51.01], [-5.48, 0.3, 51.01], [-5.01, 2.71, 50.05], [-1.35, 5.88, 50.06], [-2.29, 2.03, 49.74], [-4.07, 5.22, 49.74], [-0.88, 5.12, 47.76], [-5.47, 1.94, 47.76], [-4.7, 5.79, 47.24], [-1.65, 2.61, 47.25], [-2.28, 0.16, 46.48], [-4.07, 3.34, 46.48], [-0.9, 3.33, 44.75], [-5.46, 0.15, 44.75], [-4.77, 2.64, 44.07], [-1.59, 5.82, 44.07], [-2.28, 1.96, 43.39], [-4.08, 5.14, 43.39], [-0.9, 5.13, 41.65], [-5.46, 1.96, 41.65], [-4.77, 5.82, 40.96], [-1.59, 2.64, 40.96], [-2.28, 0.15, 40.28], [-4.08, 3.33, 40.28], [-0.9, 3.33, 38.54], [-5.46, 0.15, 38.54], [-4.77, 2.64, 37.86], [-1.59, 5.82, 37.86], [-2.28, 1.96, 37.18], [-4.08, 5.14, 37.18], [-0.9, 5.13, 35.43], [-5.46, 1.96, 35.43], [-4.77, 5.82, 34.75], [-1.59, 2.64, 34.75], [-2.28, 0.15, 34.07], [-4.08, 3.33, 34.07], [-0.9, 3.35, 32.35], [-5.46, 0.17, 32.35], [-4.8, 2.68, 31.65], [-1.55, 5.86, 31.65], [-2.27, 2.0, 30.97], [-4.09, 5.18, 30.97], [-1.12, 5.23, 29.24], [-5.24, 2.05, 29.24], [-5.19, 6.09, 28.9], [-1.17, 2.91, 28.9], [-1.62, 0.78, 27.35], [-4.74, 3.96, 27.35]], "largest_force_eV_per_A": 0.032}, "notes_on_the_results": {"warnings": ["Alone, the slab of GaN has states deep in its gap, as a face that isn't fully reconstructed does. Its bare levels, the dipole and the work may therefore be far from a real surface's, and so may the line-up where the crystals hardly bond.", "In r²SCAN's narrower gaps the two crystals' bands overlap, so charge that passes between them may make the offsets too small."]}, "run_times": ["structure search with the learned potential PET-MAD and D3 (120 atoms): 366 s on 16 vCPUs (AMD EPYC).", "r²SCAN+rVV10 potentials and edges of a bulk crystal in our DFT code, 2 runs (2 to 12 atoms): 4 to 6 s each on 16 vCPUs (AMD EPYC).", "HSE06 band edges of a bulk crystal in our DFT code, 2 runs (2 to 12 atoms): 4 to 35 s each on 16 vCPUs (AMD EPYC, Intel Xeon).", "r²SCAN+rVV10 relaxation of a slab in our DFT code, 5 runs (48 to 120 atoms): 108 to 1,006 s each on 16 vCPUs (AMD EPYC, Intel Xeon).", "r²SCAN+rVV10 single point of a slab in our DFT code, 5 runs (48 to 120 atoms): 31 to 210 s each on 16 vCPUs (AMD EPYC)."]}